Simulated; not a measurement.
{"series": "Diffusion of Si along the Σ13 (510)[001] symmetric tilt boundary of metals", "what_changes": "the host", "about": "These values are gathered from the members' own records, and the series may have further members that aren't given here. A pair of members is compared in the methods that have both. The methods disagree on it if two put it in opposite orders, each by more than any stated margin, and it's otherwise too close to tell if one is within that margin. Signs are counted likewise. A percentage is null where the mean size is within the margin. Agreement between methods doesn't show that they're right.", "quantities": [{"quantity": "activation energy in the easiest direction, in eV", "methods_and_checks": ["r²SCAN forms and saddles in the DFT code, from a learned potential's search, with the other methods as single points on those structures, scaled to their own lattices. They're at 0 K, with one defect in a small periodic cell. Each activation energy counts from the lowest state in its own cell, so a boundary that binds the mover can have a higher one than the crystal and still carry more. H, B, C, N and O were made to travel only as interstitials. This sort missed its lab check, of activation energies in metals. Differences between guests in one metal were off by 0.41 eV, or 148% of their measured size. Differences between metals' self-diffusion were off by 0.50 eV, or 54% of their measured size. Most guests' measurements are of the triple product, which includes segregation, and were compared with the route's top over the guest in the perfect crystal. The median of three of our higher-energy boundaries stood for a polycrystal. Each was taken in its easiest direction, though a real polycrystal needs the harder ones too."], "members": [{"member": "Al (fcc)", "r²SCAN": 0.41, "PBEsol": 0.32, "RPBE": 0.3}, {"member": "Cu (fcc)", "r²SCAN": 0.52, "PBEsol": 0.5, "RPBE": 0.44}, {"member": "Mo (bcc)", "note": "For Si in place of Mo, with one Mo vacancy, at the boundary: in this narrow cell it can travel through its periodic image, by a closed row of displaced atoms or by leaving a part of itself behind, which is no lone defect's route. Such forms, and the hops whose proposed paths do so, were set aside. ", "r²SCAN": 2.57, "PBEsol": 2.45, "RPBE": 2.31}, {"member": "W (bcc)", "r²SCAN": 3.67, "PBEsol": 3.49, "RPBE": 3.35}], "agreement": {"margin": 0.05, "all methods": {"on_each_member's_sign": {"agree": 4, "disagree": 0}, "on_each_pair's_order": {"agree": 6, "disagree": 0}}, "PBEsol against r²SCAN": {"on_each_member's_sign": {"agree": 4, "disagree": 0}, "on_each_pair's_order": {"agree": 6, "disagree": 0}, "mean_difference": -0.102, "mean_absolute_difference_as_percent_of_the_mean_size": 5.7, "mean_absolute_difference_in_changes_between_members_as_percent_of_their_mean_size": 4.3}, "RPBE against r²SCAN": {"on_each_member's_sign": {"agree": 4, "disagree": 0}, "on_each_pair's_order": {"agree": 6, "disagree": 0}, "mean_difference": -0.192, "mean_absolute_difference_as_percent_of_the_mean_size": 10.7, "mean_absolute_difference_in_changes_between_members_as_percent_of_their_mean_size": 7.4}}}, {"quantity": "segregation energy of the lowest state, in eV (negative where it's bound)", "methods_and_checks": ["r²SCAN forms and saddles in the DFT code, from a learned potential's search, with the other methods as single points on those structures, scaled to their own lattices. They're at 0 K, with one defect in a small periodic cell. Each activation energy counts from the lowest state in its own cell, so a boundary that binds the mover can have a higher one than the crystal and still carry more. H, B, C, N and O were made to travel only as interstitials. This sort missed its lab check, of activation energies in metals. Differences between guests in one metal were off by 0.41 eV, or 148% of their measured size. Differences between metals' self-diffusion were off by 0.50 eV, or 54% of their measured size. Most guests' measurements are of the triple product, which includes segregation, and were compared with the route's top over the guest in the perfect crystal. The median of three of our higher-energy boundaries stood for a polycrystal. Each was taken in its easiest direction, though a real polycrystal needs the harder ones too."], "members": [{"member": "Al (fcc)", "r²SCAN": -0.45, "PBEsol": -0.38, "RPBE": -0.36}, {"member": "Cu (fcc)", "r²SCAN": -0.34, "PBEsol": -0.33, "RPBE": -0.31}, {"member": "Mo (bcc)", "note": "For Si in place of Mo, with one Mo vacancy, at the boundary: in this narrow cell it can travel through its periodic image, by a closed row of displaced atoms or by leaving a part of itself behind, which is no lone defect's route. Such forms, and the hops whose proposed paths do so, were set aside. ", "r²SCAN": -1.05, "PBEsol": -0.92, "RPBE": -0.99}, {"member": "W (bcc)", "r²SCAN": -2.09, "PBEsol": -1.79, "RPBE": -1.89}], "agreement": {"margin": 0.05, "all methods": {"on_each_member's_sign": {"agree": 4, "disagree": 0}, "on_each_pair's_order": {"agree": 5, "disagree": 0, "too_close_to_tell": 1}}, "PBEsol against r²SCAN": {"on_each_member's_sign": {"agree": 4, "disagree": 0}, "on_each_pair's_order": {"agree": 5, "disagree": 0, "too_close_to_tell": 1}, "mean_difference": 0.127, "mean_absolute_difference_as_percent_of_the_mean_size": 13.0, "mean_absolute_difference_in_changes_between_members_as_percent_of_their_mean_size": 15.9}, "RPBE against r²SCAN": {"on_each_member's_sign": {"agree": 4, "disagree": 0}, "on_each_pair's_order": {"agree": 5, "disagree": 0, "too_close_to_tell": 1}, "mean_difference": 0.095, "mean_absolute_difference_as_percent_of_the_mean_size": 9.7, "mean_absolute_difference_in_changes_between_members_as_percent_of_their_mean_size": 9.2}}}, {"quantity": "activation energy in the easiest direction less the perfect crystal's, in eV", "methods_and_checks": ["r²SCAN forms and saddles in the DFT code, from a learned potential's search, with the other methods as single points on those structures, scaled to their own lattices. They're at 0 K, with one defect in a small periodic cell. Each activation energy counts from the lowest state in its own cell, so a boundary that binds the mover can have a higher one than the crystal and still carry more. H, B, C, N and O were made to travel only as interstitials. This sort missed its lab check, of activation energies in metals. Differences between guests in one metal were off by 0.41 eV, or 148% of their measured size. Differences between metals' self-diffusion were off by 0.50 eV, or 54% of their measured size. Most guests' measurements are of the triple product, which includes segregation, and were compared with the route's top over the guest in the perfect crystal. The median of three of our higher-energy boundaries stood for a polycrystal. Each was taken in its easiest direction, though a real polycrystal needs the harder ones too."], "members": [{"member": "Al (fcc)", "r²SCAN": -0.94, "PBEsol": -0.96, "RPBE": -0.81}, {"member": "Cu (fcc)", "r²SCAN": -1.29, "PBEsol": -1.36, "RPBE": -1.12}, {"member": "Mo (bcc)", "note": "For Si in place of Mo, with one Mo vacancy, at the boundary: in this narrow cell it can travel through its periodic image, by a closed row of displaced atoms or by leaving a part of itself behind, which is no lone defect's route. Such forms, and the hops whose proposed paths do so, were set aside. ", "r²SCAN": -1.66, "PBEsol": -1.62, "RPBE": -1.47}, {"member": "W (bcc)", "r²SCAN": -1.59, "PBEsol": -1.49, "RPBE": -1.33}], "agreement": {"margin": 0.05, "all methods": {"on_each_member's_sign": {"agree": 4, "disagree": 0}, "on_each_pair's_order": {"agree": 6, "disagree": 0}}, "PBEsol against r²SCAN": {"on_each_member's_sign": {"agree": 4, "disagree": 0}, "on_each_pair's_order": {"agree": 6, "disagree": 0}, "mean_difference": 0.0125, "mean_absolute_difference_as_percent_of_the_mean_size": 4.2, "mean_absolute_difference_in_changes_between_members_as_percent_of_their_mean_size": 23.2}, "RPBE against r²SCAN": {"on_each_member's_sign": {"agree": 4, "disagree": 0}, "on_each_pair's_order": {"agree": 6, "disagree": 0}, "mean_difference": 0.187, "mean_absolute_difference_as_percent_of_the_mean_size": 13.7, "mean_absolute_difference_in_changes_between_members_as_percent_of_their_mean_size": 16.7}}}, {"quantity": "activation energy of that mover's dilute flux in the easiest direction less the perfect crystal's, in eV (with the segregation energy counted)", "methods_and_checks": ["r²SCAN forms and saddles in the DFT code, from a learned potential's search, with the other methods as single points on those structures, scaled to their own lattices. They're at 0 K, with one defect in a small periodic cell. Each activation energy counts from the lowest state in its own cell, so a boundary that binds the mover can have a higher one than the crystal and still carry more. H, B, C, N and O were made to travel only as interstitials. This sort missed its lab check, of activation energies in metals. Differences between guests in one metal were off by 0.41 eV, or 148% of their measured size. Differences between metals' self-diffusion were off by 0.50 eV, or 54% of their measured size. Most guests' measurements are of the triple product, which includes segregation, and were compared with the route's top over the guest in the perfect crystal. The median of three of our higher-energy boundaries stood for a polycrystal. Each was taken in its easiest direction, though a real polycrystal needs the harder ones too."], "members": [{"member": "Al (fcc)", "r²SCAN": -1.38, "PBEsol": -1.34, "RPBE": -1.17}, {"member": "Cu (fcc)", "r²SCAN": -1.63, "PBEsol": -1.7, "RPBE": -1.43}, {"member": "Mo (bcc)", "note": "For Si in place of Mo, with one Mo vacancy, at the boundary: in this narrow cell it can travel through its periodic image, by a closed row of displaced atoms or by leaving a part of itself behind, which is no lone defect's route. Such forms, and the hops whose proposed paths do so, were set aside. ", "r²SCAN": -2.72, "PBEsol": -2.54, "RPBE": -2.46}, {"member": "W (bcc)", "r²SCAN": -3.67, "PBEsol": -3.28, "RPBE": -3.22}], "agreement": {"margin": 0.05, "all methods": {"on_each_member's_sign": {"agree": 4, "disagree": 0}, "on_each_pair's_order": {"agree": 6, "disagree": 0}}, "PBEsol against r²SCAN": {"on_each_member's_sign": {"agree": 4, "disagree": 0}, "on_each_pair's_order": {"agree": 6, "disagree": 0}, "mean_difference": 0.135, "mean_absolute_difference_as_percent_of_the_mean_size": 7.2, "mean_absolute_difference_in_changes_between_members_as_percent_of_their_mean_size": 19.1}, "RPBE against r²SCAN": {"on_each_member's_sign": {"agree": 4, "disagree": 0}, "on_each_pair's_order": {"agree": 6, "disagree": 0}, "mean_difference": 0.28, "mean_absolute_difference_as_percent_of_the_mean_size": 11.9, "mean_absolute_difference_in_changes_between_members_as_percent_of_their_mean_size": 10.1}}}]}